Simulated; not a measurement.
{"formula": "Fr2GeTe3O12", "space_group": "R-3m", "property": "band gap", "method": {"name": "HSE06, without phonons or spin–orbit coupling, but for the values that name the coupling", "program": "dft", "known_error": "In our tests on 31 oxides and halides of Zn, Cd, Ga, In, Ge, Sn or Sb, HSE06's gap was nearly always narrower than the measured one, by 0.55 eV on average."}, "notes": ["HSE06's band edges were sought on its k-mesh, at points where the ground state's bands lie at or near their edges, and where its own levels pointed to a narrower gap. So a place that symmetry doesn't fix is usually taken from those bands, and is only rough.", "The change that spin–orbit coupling makes to the gap is from HSE06 made self-consistent with it.", "Coordinates of k are in the reciprocal axes of the conventional cell.", "The remaining notes are on the crystal's structure and ground state.", "Nearly all the compounds of Fr from which the hull is built are copies of like elements' compounds, so a missing competing phase is likelier than usual."], "values": {"band_gap_eV": 2.2, "gap_type": "indirect", "valence_top_at": "near k = (0.28, 0, 1.28)", "conduction_bottom_at": "Γ", "least_direct_gap_eV": 2.51, "least_direct_gap_at": "Γ", "band_gap_with_spin_orbit_eV": 2.2, "least_direct_gap_with_spin_orbit_eV": 2.52}, "structure": {"cell": {"a": 7.223, "c": 17.097}, "sites": [["Fr", "6c", 0, 0, 0.372], ["Ge", "3a", 0, 0, 0], ["Te", "9d", 0.5, 0, 0.5], ["O", "18h", 0.127, 0.873, 0.9395], ["O", "18h", 0.1294, 0.8706, 0.1933]], "relaxed_in": "r²SCAN", "starting_structure": "a guess, made by putting other elements into another crystal's structure, with its cell estimated from like compounds, by learned potentials and a fit to DFT's volumes"}, "ground_state": {"method": "r²SCAN", "program": "dft", "energy_above_hull_meV_per_atom": 0, "band_gap_eV": 1.19, "band_gap_with_spin_orbit_eV": 1.2, "magnetic_order": "none"}, "run_times": {"this_property": ["HSE06 single point with band energies (18 atoms, 4×4×4 k-mesh, bands at 1 k-point): 27 s on 32 vCPUs (AMD EPYC).", "HSE06 single point with band energies (18 atoms, 16 k-points, bands at 1 k-point): 15 s on 16 vCPUs (Intel Xeon).", "HSE06+SOC single point with band energies (18 atoms, 16 k-points, bands at 1 k-point): 3.4 min on 32 vCPUs (Intel Xeon).", "Together these used 2.1 vCPU-hours."]}}